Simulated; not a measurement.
{"title": "O dissolved in CoSi, between its sites and at its vacancies", "series": ["Light impurities in CoSi, at Co vacancies", "Light impurities in CoSi, at Si vacancies", "Light impurities in CoSi, between the sites", "O in silicides, at vacancies", "O in silicides, between the sites"], "method": "Plane-wave PAW DFT in VASP 6.6.1, in a neutral periodic cell of the ideal crystal, of fixed size, with no spin–orbit coupling. The supercells have no spin, though PBEsol tested the guest's main structures for a moment. The learned potentials PET-MAD-S 1.6 and PET-OMAD-S 1.0 proposed structures and shaped the optimiser's steps, and give none of the values. r²SCAN relaxed them with quicker settings: a coarse 2×2×2 k-mesh, a smearing of 0.2 eV, a cutoff of 400 eV, and softer PAW datasets, some with fewer semicore shells. Those also gave the guest's force constants, by central differences with the host held still. Its final energies are single points at 500 eV, with the recommended or harder datasets, on a 5×5×5 mesh in the coarse mesh's density (Harris's energy), extrapolated from a smearing of 0.1 eV to none. For those each structure was given any symmetry that it had within 0.1 Å, and stretched to those datasets' lattice, which was relaxed at 800 eV. r²SCAN+rVV10, PBEsol and RPBE gave single points at those structures on the coarse mesh, stretched to each one's own lattice (for r²SCAN+rVV10 only to first order, by the pressure), and take r²SCAN's correction for the mesh and its force constants. Each relaxed its own gases and elements.", "search": "Each potential relaxed the guest from starts all over the crystal and within 2.8 Å of each vacancy, and shook the lowest forms. Forms with a neighbour of another element in the vacancy, and the guest at that neighbour's site, were also sought. r²SCAN screened the unlike low ones by single points, and relaxed the likeliest. A lower form can be missed, and the guest meets no other defect or guest. Twenty random cases were searched again, harder and from another seed but with the same potentials. They gave no lower interstitial, and one trap that was 0.04 eV lower. ", "definitions": "A solution energy is that of putting one guest atom in the crystal, in the lowest form found, and is positive where that costs energy. It's static unless it has the zero-point energies, of the guest and the gas alone. At a vacancy the guest may take the empty site or lie beside it, and the removed atom joins its own pure element (hexagonal close-packed Co; diamond-cubic Si), so those energies are lower in a crystal that is poor in that element, and the sites are not for one equilibrium. A binding energy is that gained when an interstitial guest meets a vacancy that is already there. A solubility is the guests per host atom in equilibrium with 1 bar of each named gas, for an ideal gas and guests that don't meet. Above about −2 it only says how far the guest's activity must fall for the solution to be dilute, and any compound that the guest forms with the host would cap it. Values at a temperature count the guest's own harmonic vibrations and its equivalent places, but not the host's vibrations, expansion, melting or changes of phase, which can be worth a decade or two. A relaxation volume is the defect's swelling of the crystal at a fixed shape: the rise in the cell's pressure times its volume, over the bulk modulus for an even scaling of the perfect crystal. A free crystal's can differ much where the crystal is anisotropic or its atoms shift under pressure, and a small one even in sign. The strain energy is roughly what the even swelling would release, and hasn't been taken off.", "known_errors": "We found no sound measurement for this sort of guest and host, so these values are unchecked. In tests, a still finer mesh moved solution and binding energies by up to 0.07 eV (6%) in eight cases, harder datasets at 600 eV by up to 0.04 eV (1%) in six, and a self-consistent density moved five solution energies by up to 0.03 eV (1%). Seventeen metals' vacancies were within 3% of a second program's. The fine mesh's own correction can be 0.6 eV (20 to 60%), so the other methods, which borrow it, aren't wholly independent. The cell's size wasn't tested. Relaxation volumes come from the coarse mesh, and were up to 12% off for five interstitials, and probably about 20% for copper's vacancy, though one doubtful test gave 50%.", "host": {"name": "CoSi", "structure": "FeSi type", "space_group": "P2_13 (198)", "r²SCAN lattice constants, Å": [4.384, 4.384, 4.384], "r²SCAN bulk modulus, under a uniform stretch with no relaxation, GPa": 252, "supercell": "128 sites, about 12 Å or more from their images", "formation energy, eV per atom": {"r²SCAN": -0.51, "r²SCAN+rVV10": -0.53, "PBEsol": -0.74, "RPBE": -0.56}, "r²SCAN mean Bader charges, e": {"Co": -0.54, "Si": 0.54}}, "forms": {"as an interstitial": {"solution energy, eV": {"from O₂ gas": {"static": {"r²SCAN+rVV10": 1.16, "PBEsol": 1.17, "RPBE": 1.5}, "with zero-point energies": {"r²SCAN": 1.29, "r²SCAN+rVV10": 1.22, "PBEsol": 1.24, "RPBE": 1.57}}, "from H₂O, leaving H₂": {"static": {"r²SCAN": 3.71, "r²SCAN+rVV10": 3.64, "PBEsol": 3.81, "RPBE": 3.86}, "with zero-point energies": {"r²SCAN": 3.52, "r²SCAN+rVV10": 3.46, "PBEsol": 3.63, "RPBE": 3.69}}}, "log₁₀ of the solubility in this form": {"under O₂": {"100 °C": {"r²SCAN": -21.9, "r²SCAN+rVV10": -21.0, "PBEsol": -21.2, "RPBE": -25.6}, "400 °C": {"r²SCAN": -14.3, "r²SCAN+rVV10": -13.8, "PBEsol": -13.9, "RPBE": -16.4}, "800 °C": {"r²SCAN": -10.7, "r²SCAN+rVV10": -10.4, "PBEsol": -10.5, "RPBE": -12.0}}, "under H₂O and H₂": {"100 °C": {"r²SCAN": -50.2, "r²SCAN+rVV10": -49.2, "PBEsol": -51.6, "RPBE": -52.4}, "400 °C": {"r²SCAN": -28.8, "r²SCAN+rVV10": -28.3, "PBEsol": -29.6, "RPBE": -30.1}, "800 °C": {"r²SCAN": -18.8, "r²SCAN+rVV10": -18.5, "PBEsol": -19.3, "RPBE": -19.6}}}, "r²SCAN's lowest form": {"form": "The guest lies 1.38 Å from the nearest site, which is one of Si.", "guest's nearest atoms' distances, Å": {"Si": [1.7, 1.72], "Co": [1.83, 1.87]}, "guest's Bader charge, e": -1.56, "guest's Bader volume, Å³": 8.4, "quanta of the guest's vibrations, meV": [66, 81, 84], "relaxation volume, Å³": 11.5, "strain energy of the fixed cell, eV": 0.08, "atoms around the guest (x y z from it, Å)": "Si -1.12 -0.74 -1.04; Si 0.41 1.67 0.00; Co 1.57 -0.94 0.07; Co -0.94 0.15 1.61; Co -1.87 1.56 -0.90; Si 1.37 0.10 -2.24; Si 1.37 0.07 2.27; Si 0.51 -2.94 0.01; Co 0.47 -2.04 -2.15; Si -1.71 -2.08 1.43; Co 0.47 -2.04 2.28; Co 2.62 1.43 -0.85; Co -3.04 -0.73 0.11; Co -0.83 0.16 -3.06; Si -1.71 2.31 1.40; Co 0.46 2.36 -2.14; Co 0.46 2.31 2.23; Co -1.73 -2.92 -0.83"}}, "at the Co vacancy": {"lone vacancy's formation energy, eV": {"r²SCAN": 1.25, "r²SCAN+rVV10": 1.32, "PBEsol": 1.63, "RPBE": 1.38}, "solution energy, with the making of the vacancy, eV": {"from O₂ gas": {"static": {"r²SCAN": 0.77, "r²SCAN+rVV10": 0.72, "PBEsol": 1.05, "RPBE": 1.24}, "with zero-point energies": {"r²SCAN": 0.82, "r²SCAN+rVV10": 0.76, "PBEsol": 1.1, "RPBE": 1.29}}, "from H₂O, leaving H₂": {"static": {"r²SCAN": 3.26, "r²SCAN+rVV10": 3.21, "PBEsol": 3.69, "RPBE": 3.61}, "with zero-point energies": {"r²SCAN": 3.05, "r²SCAN+rVV10": 3.0, "PBEsol": 3.48, "RPBE": 3.41}}}, "binding energy, eV": {"static": {"r²SCAN": 1.71, "r²SCAN+rVV10": 1.76, "PBEsol": 1.75, "RPBE": 1.63}, "with zero-point energies": {"r²SCAN": 1.73, "r²SCAN+rVV10": 1.78, "PBEsol": 1.77, "RPBE": 1.65}}, "agreement": "r²SCAN, r²SCAN+rVV10, PBEsol and RPBE put the static binding energy from 1.63 to 1.76 eV, a spread of 8% of r²SCAN's value.", "log₁₀ of the vacancies per host atom that would trap half of the guests": {"100 °C": {"r²SCAN": -23.7, "r²SCAN+rVV10": -24.4, "PBEsol": -24.3, "RPBE": -22.7}, "400 °C": {"r²SCAN": -13.4, "r²SCAN+rVV10": -13.8, "PBEsol": -13.7, "RPBE": -12.8}, "800 °C": {"r²SCAN": -8.6, "r²SCAN+rVV10": -8.8, "PBEsol": -8.8, "RPBE": -8.3}}, "in r²SCAN": {"form": "The guest lies 1.14 Å from the nearest site, which is one of Co. Site with no atom of its own within 0.7 Å: Co (1.1 Å from the guest).", "guest's nearest atoms' distances, Å": {"Si": [1.72, 1.74], "Co": [1.94]}, "guest's Bader charge, e": -1.59, "guest's Bader volume, Å³": 9.8, "quanta of the guest's vibrations, meV": [56, 63, 68], "relaxation volume, Å³": 3.3, "strain energy of the fixed cell, eV": 0.01}}, "at the Si vacancy": {"lone vacancy's formation energy, eV": {"r²SCAN+rVV10": 2.9, "PBEsol": 3.14, "RPBE": 2.51}, "solution energy, with the making of the vacancy, eV": {"from O₂ gas": {"static": {"r²SCAN": 1.88, "r²SCAN+rVV10": 1.9, "PBEsol": 2.2, "RPBE": 2.1}, "with zero-point energies": {"r²SCAN": 1.92, "r²SCAN+rVV10": 1.94, "PBEsol": 2.24, "RPBE": 2.14}}, "from H₂O, leaving H₂": {"static": {"r²SCAN": 4.37, "r²SCAN+rVV10": 4.38, "PBEsol": 4.84, "RPBE": 4.46}, "with zero-point energies": {"r²SCAN": 4.15, "r²SCAN+rVV10": 4.17, "PBEsol": 4.63, "RPBE": 4.26}}}, "binding energy, eV": {"static": {"r²SCAN+rVV10": 2.16, "PBEsol": 2.11, "RPBE": 1.91}, "with zero-point energies": {"r²SCAN": 2.12, "r²SCAN+rVV10": 2.18, "PBEsol": 2.14, "RPBE": 1.93}}, "log₁₀ of the vacancies per host atom that would trap half of the guests": {"100 °C": {"r²SCAN": -29.0, "r²SCAN+rVV10": -29.8, "PBEsol": -29.3, "RPBE": -26.5}, "400 °C": {"r²SCAN": -16.3, "r²SCAN+rVV10": -16.8, "PBEsol": -16.5, "RPBE": -14.9}, "800 °C": {"r²SCAN": -10.5, "r²SCAN+rVV10": -10.8, "PBEsol": -10.6, "RPBE": -9.6}}, "in r²SCAN": {"form": "The guest lies 1.13 Å from the nearest site, which is one of Si. Site with no atom of its own within 0.7 Å: Si (1.1 Å from the guest).", "guest's nearest atoms' distances, Å": {"Si": [1.71], "Co": [1.86, 1.95, 2.07]}, "guest's Bader charge, e": -1.3, "guest's Bader volume, Å³": 9.3, "quanta of the guest's vibrations, meV": [50, 64, 67], "relaxation volume, Å³": 3.0, "strain energy of the fixed cell, eV": 0.01, "atoms around the guest (x y z from it, Å)": "Si 1.38 -0.32 -0.95; Co 0.01 -1.77 0.57; Co 1.24 0.55 1.39; Co -0.95 -0.36 -1.80; Si -0.08 1.91 -1.68; Co 0.02 2.83 0.44; Co -0.90 -0.39 2.74; Co 2.21 1.83 -0.82; Co -2.21 1.88 -0.85; Si -0.05 -2.51 -1.70; Si -2.22 -1.63 1.33; Si 2.18 -1.72 1.36; Si -3.02 -0.26 -0.82; Si -0.10 1.85 2.66; Co 1.27 0.58 -3.01; Co 2.16 -2.51 -0.81; Co -2.18 -2.55 -0.81; Co -3.14 0.57 1.38"}}}, "run_times": ["a perfect crystal, relaxed in r²SCAN in VASP, 4 runs (2 to 8 atoms): 74 to 259 s each on 32 vCPUs (AMD EPYC, Intel Xeon).", "a perfect crystal, relaxed in PBEsol in VASP, 3 runs (2 to 8 atoms): 35 to 140 s each on 32 vCPUs (AMD EPYC, Intel Xeon).", "a perfect crystal, relaxed in RPBE in VASP, 3 runs (2 to 8 atoms): 33 to 172 s each on 32 vCPUs (AMD EPYC, Intel Xeon).", "a perfect crystal, relaxed in r²SCAN+rVV10 in VASP, 3 runs (2 to 8 atoms): 77 to 322 s each on 32 vCPUs (AMD EPYC, Intel Xeon).", "a reference gas, relaxed in r²SCAN in VASP, with its vibrations, 3 runs (2 to 3 atoms): 197 to 478 s each on 16 vCPUs (AMD EPYC).", "a reference gas, relaxed in PBEsol in VASP, with its vibrations, 3 runs (2 to 3 atoms): 195 to 297 s each on 16 vCPUs (AMD EPYC, Intel Xeon).", "a reference gas, relaxed in RPBE in VASP, with its vibrations, 3 runs (2 to 3 atoms): 90 to 297 s each on 16 vCPUs (AMD EPYC, Intel Xeon).", "a reference gas, relaxed in r²SCAN+rVV10 in VASP, with its vibrations, 3 runs (2 to 3 atoms): 550 to 1,077 s each on 16 vCPUs (AMD EPYC).", "single points in r²SCAN and r²SCAN+rVV10 in VASP, with Bader charges by critic2, and r²SCAN's levels on the fine mesh, 10 runs (127 to 129 atoms): 2,757 to 9,191 s each on 32 vCPUs (AMD EPYC, Intel Xeon).", "a PBEsol single point in VASP, on the coarse mesh, 10 runs (127 to 129 atoms): 660 to 1,196 s each on 16 vCPUs (AMD EPYC, Intel Xeon).", "a RPBE single point in VASP, on the coarse mesh, 10 runs (127 to 129 atoms): 884 to 1,597 s each on 16 vCPUs (AMD EPYC, Intel Xeon).", "a search for forms and paths with the learned potential PET-MAD-S 1.6, which only proposes structures (129 atoms): 1,838 s on 8 vCPUs (AMD EPYC).", "a search for forms and paths with the learned potential PET-OMAD-S 1.0, which only proposes structures (129 atoms): 1,165 s on 8 vCPUs (Intel Xeon).", "the choice of the next runs, with any further paths from the learned potential PET-MAD-S 1.6, 4 runs: 2 to 4 s each on 4 vCPUs (AMD EPYC, Intel Xeon).", "a r²SCAN single point in VASP, to screen a proposed structure, 33 runs (127 to 129 atoms): 955 to 2,610 s each on 16 vCPUs (AMD EPYC, Intel Xeon).", "a r²SCAN relaxation in VASP, with the guest's force constants, 5 runs (128 to 129 atoms): 2,783 to 4,673 s each on 32 vCPUs (AMD EPYC, Intel Xeon).", "a r²SCAN search for a saddle in VASP, with the guest's force constants and a descent to its ends, 4 runs (129 atoms): 5,795 to 9,874 s each on 32 vCPUs (AMD EPYC, Intel Xeon).", "PBEsol single points in VASP, with and without spin, 4 runs (128 to 129 atoms): 2,360 to 3,344 s each on 16 vCPUs (AMD EPYC, Intel Xeon).", "a search for single sites' forms with the learned potential PET-MAD-S 1.6, which only proposes structures, 2 runs (127 atoms): 418 to 723 s each on 4 vCPUs (AMD EPYC).", "a search for single sites' forms with the learned potential PET-OMat-S 1.0, which only proposes structures, 2 runs (127 atoms): 180 to 318 s each on 4 vCPUs (AMD EPYC).", "a r²SCAN relaxation in VASP, 2 runs (127 atoms): 1,200 to 1,360 s each on 32 vCPUs (AMD EPYC).", "a search for the guest's forms at a vacancy with the learned potential PET-MAD-S 1.6, which only proposes structures, 4 runs (128 atoms): 268 to 550 s each on 8 vCPUs (AMD EPYC, Intel Xeon).", "a search for the guest's forms at a vacancy with the learned potential PET-OMAD-S 1.0, which only proposes structures, 2 runs (128 atoms): 215 to 259 s each on 8 vCPUs (AMD EPYC)."]}